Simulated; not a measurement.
{"series": "Mn clusters on monolayer MoS₂", "what_changes": "the number of atoms", "about": "These values are gathered from the members' own records, and the series may have further members that aren't given here. A pair of members is compared in the methods that have both. The methods disagree on it if two put it in opposite orders, each by more than any stated margin, and it's otherwise too close to tell if one is within that margin. Signs are counted likewise. A percentage is null where the mean size is within the margin. Agreement between methods doesn't show that they're right.", "quantities": [{"quantity": "heaped less flat, for the whole cluster (positive if flat is lower), in eV", "methods_and_checks": ["Slab DFT in our DFT code, on the lowest flat and heaped clusters that a search with learned potentials and DFT found. Each semilocal method relaxed those, and any hybrid's or VASP's values are single points. A positive binding is a gain. One that breaks or much stretches a bond of the slab counts as reacted, and is used only where no other was found, or where most clusters react. A cluster is heaped if an atom sits on top of others, or stands over 1.2 Å above one and clearly further from the slab, so an upright one counts. Any other is called flat, and can be tilted, puckered or even three-dimensional. Either may be a saddle. This method missed our own marks against measurements. In r²SCAN+rVV10, dimers' binding on metals had a median error of 47% (0.09 eV; always guessing the measured median gives 34%), too strong in 6 of 14, with the right sign in 10 of 11 changes over 0.1 eV. Lone atoms' binding, nearly all on metals, had a median error of 26% (0.53 eV; always guessing the measured median gives 15%), too strong in 21 of 26, with the right sign in 48 of 62 changes over 0.1 eV. Whether the flat cluster of six is the lower gave the observed wetting in 50 of 59 pairs, and wrongly said 'wets' in 9 and 'does not wet' in 0, while guessing that metals alone are wetted gets 50. No nitride, silica or passivated face was among these. The search can miss a form's lowest cluster, and the slab, its mesh or a sheet's cell can be too small. A search of twice the effort from another seed, on 25 random pairs whose surface mostly stays intact, ended over 0.1 eV lower for 8 of 129 structures and as much higher for 1 (by at most 1.2 eV, or 11% of that one's binding against free atoms). It found 6 forms that the first hadn't, and missed 3. With a denser mesh (and a metal one layer thicker) or a wider sheet, the binding per atom of 12 clusters of four against free atoms moved by at most 0.09 eV (2%). Heaped less flat moved by at most 0.11 eV (10% of its mean size), but for one case whose new search missed the lowest heap, by 2.0 eV."], "members": [{"member": "2 atoms", "note": "A reacted structure lies 2.2 eV lower in r²SCAN+rVV10. In PBEsol and rev-vdW-DF2 its lone adatom is another, from a wider search. Its own record lists doubts.", "r²SCAN+rVV10": 0.57, "PBEsol": 0.8, "rev-vdW-DF2": 0.4, "HSE06+D3(BJ)": 0.74}, {"member": "3 atoms", "note": "A reacted structure lies 2.3 eV lower in r²SCAN+rVV10. In PBEsol and rev-vdW-DF2 its lone adatom is another, from a wider search. Its own record lists doubts.", "r²SCAN+rVV10": 0.05, "PBEsol": 0.6, "rev-vdW-DF2": 0.2}, {"member": "4 atoms", "note": "A reacted structure lies 2.2 eV lower in r²SCAN+rVV10. In PBEsol and rev-vdW-DF2 its lone adatom is another, from a wider search. Its own record lists doubts.", "r²SCAN+rVV10": -0.22, "PBEsol": -0.33, "rev-vdW-DF2": -0.69, "HSE06+D3(BJ)": 0.2, "r²SCAN+rVV10 in VASP": -0.21}, {"member": "5 atoms", "note": "In PBEsol and rev-vdW-DF2 its lone adatom is another, from a wider search. Its own record lists doubts.", "r²SCAN+rVV10": -0.43, "PBEsol": -0.92, "rev-vdW-DF2": -0.91}, {"member": "6 atoms", "note": "In PBEsol and rev-vdW-DF2 its lone adatom is another, from a wider search. Its own record lists doubts.", "r²SCAN+rVV10": -0.16, "PBEsol": -1.64, "rev-vdW-DF2": -1.1, "HSE06+D3(BJ)": 0.59}], "agreement": {"margin": 0.05, "all methods": {"on_each_member's_sign": {"agree": 2, "disagree": 2, "too_close_to_tell": 1}, "on_each_pair's_order": {"agree": 8, "disagree": 2}}, "PBEsol against r²SCAN+rVV10": {"on_each_member's_sign": {"agree": 4, "disagree": 0, "too_close_to_tell": 1}, "on_each_pair's_order": {"agree": 8, "disagree": 2}, "mean_difference": -0.26, "mean_absolute_difference_as_percent_of_the_mean_size": 200.0, "mean_absolute_difference_in_changes_between_members_as_percent_of_their_mean_size": 210.6}, "rev-vdW-DF2 against r²SCAN+rVV10": {"on_each_member's_sign": {"agree": 4, "disagree": 0, "too_close_to_tell": 1}, "on_each_pair's_order": {"agree": 8, "disagree": 2}, "mean_difference": -0.382, "mean_absolute_difference_as_percent_of_the_mean_size": 154.5, "mean_absolute_difference_in_changes_between_members_as_percent_of_their_mean_size": 109.7}, "HSE06+D3(BJ) against r²SCAN+rVV10": {"on_each_member's_sign": {"agree": 1, "disagree": 2}, "on_each_pair's_order": {"agree": 3, "disagree": 0}, "mean_difference": 0.447, "mean_absolute_difference_as_percent_of_the_mean_size": 141.1, "mean_absolute_difference_in_changes_between_members_as_percent_of_their_mean_size": 73.4}}}, {"quantity": "binding of the last atom, against a lone adatom, in eV", "methods_and_checks": ["Slab DFT in our DFT code, on the lowest flat and heaped clusters that a search with learned potentials and DFT found. Each semilocal method relaxed those, and any hybrid's or VASP's values are single points. A positive binding is a gain. One that breaks or much stretches a bond of the slab counts as reacted, and is used only where no other was found, or where most clusters react. A cluster is heaped if an atom sits on top of others, or stands over 1.2 Å above one and clearly further from the slab, so an upright one counts. Any other is called flat, and can be tilted, puckered or even three-dimensional. Either may be a saddle. This method missed our own marks against measurements. In r²SCAN+rVV10, dimers' binding on metals had a median error of 47% (0.09 eV; always guessing the measured median gives 34%), too strong in 6 of 14, with the right sign in 10 of 11 changes over 0.1 eV. Lone atoms' binding, nearly all on metals, had a median error of 26% (0.53 eV; always guessing the measured median gives 15%), too strong in 21 of 26, with the right sign in 48 of 62 changes over 0.1 eV. Whether the flat cluster of six is the lower gave the observed wetting in 50 of 59 pairs, and wrongly said 'wets' in 9 and 'does not wet' in 0, while guessing that metals alone are wetted gets 50. No nitride, silica or passivated face was among these. The search can miss a form's lowest cluster, and the slab, its mesh or a sheet's cell can be too small. A search of twice the effort from another seed, on 25 random pairs whose surface mostly stays intact, ended over 0.1 eV lower for 8 of 129 structures and as much higher for 1 (by at most 1.2 eV, or 11% of that one's binding against free atoms). It found 6 forms that the first hadn't, and missed 3. With a denser mesh (and a metal one layer thicker) or a wider sheet, the binding per atom of 12 clusters of four against free atoms moved by at most 0.09 eV (2%). Heaped less flat moved by at most 0.11 eV (10% of its mean size), but for one case whose new search missed the lowest heap, by 2.0 eV."], "members": [{"member": "2 atoms", "note": "A reacted structure lies 2.2 eV lower in r²SCAN+rVV10. In PBEsol and rev-vdW-DF2 its lone adatom is another, from a wider search. Its own record lists doubts.", "r²SCAN+rVV10": 0.7, "PBEsol": 0.78, "rev-vdW-DF2": 0.72, "HSE06+D3(BJ)": 0.32}, {"member": "3 atoms", "note": "A reacted structure lies 2.3 eV lower in r²SCAN+rVV10. In PBEsol and rev-vdW-DF2 its lone adatom is another, from a wider search. Its own record lists doubts.", "r²SCAN+rVV10": 1.11, "PBEsol": 1.52, "rev-vdW-DF2": 1.28}, {"member": "4 atoms", "note": "A reacted structure lies 2.2 eV lower in r²SCAN+rVV10. In PBEsol and rev-vdW-DF2 its lone adatom is another, from a wider search. Its own record lists doubts.", "r²SCAN+rVV10": 1.1, "PBEsol": 0.94, "rev-vdW-DF2": 1.52}, {"member": "5 atoms", "note": "In PBEsol and rev-vdW-DF2 its lone adatom is another, from a wider search. Its own record lists doubts.", "r²SCAN+rVV10": 1.15, "PBEsol": 1.42, "rev-vdW-DF2": 1.14}, {"member": "6 atoms", "note": "In PBEsol and rev-vdW-DF2 its lone adatom is another, from a wider search. Its own record lists doubts.", "r²SCAN+rVV10": 0.96, "PBEsol": 1.23, "rev-vdW-DF2": 0.9}], "agreement": {"margin": 0.05, "all methods": {"on_each_member's_sign": {"agree": 5, "disagree": 0}, "on_each_pair's_order": {"agree": 6, "disagree": 3, "too_close_to_tell": 1}}, "PBEsol against r²SCAN+rVV10": {"on_each_member's_sign": {"agree": 5, "disagree": 0}, "on_each_pair's_order": {"agree": 6, "disagree": 1, "too_close_to_tell": 3}, "mean_difference": 0.174, "mean_absolute_difference_as_percent_of_the_mean_size": 23.7, "mean_absolute_difference_in_changes_between_members_as_percent_of_their_mean_size": 126.7}, "rev-vdW-DF2 against r²SCAN+rVV10": {"on_each_member's_sign": {"agree": 5, "disagree": 0}, "on_each_pair's_order": {"agree": 7, "disagree": 0, "too_close_to_tell": 3}, "mean_difference": 0.108, "mean_absolute_difference_as_percent_of_the_mean_size": 13.5, "mean_absolute_difference_in_changes_between_members_as_percent_of_their_mean_size": 108.6}}}]}